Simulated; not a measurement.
{"subject": "a clean grain boundary", "material": "Al3Sc (L12)", "boundary": "Σ17 (410)[001] symmetric tilt boundary", "method": "Plane-wave PAW DFT in our DFT code, at 0 K, without vibrations or spin–orbit coupling. The cell is a periodic bicrystal of 112 atoms, with two equivalent boundaries about 14 Å apart. r²SCAN relaxed its atoms (to 0.01 eV/Å, from a shaken start in place of the program's test for saddles) and its third vector, with the other two held at r²SCAN's bulk lattice. The boundary's energy is the bicrystal's excess over the perfect crystal, on the same k-points in the plane. The work of separation is the energy to part one boundary into two faces in the same repeat, so it has no plastic work and no larger reconstruction. The faces are as the cut leaves them, and may keep part of the boundary. r²SCAN relaxed the faces on a coarser mesh, and their energy is on the bicrystal's. The values in PBEsol and RPBE are single points on r²SCAN's structures, scaled evenly to each method's own bulk volume. The bicrystal's mesh has 56 k-points, a Gaussian smearing of 0.15 eV is extrapolated to none, and the smooth cutoff's middle is 450 eV in r²SCAN, 450 eV in PBEsol and 450 eV in RPBE. The search for lower electronic states was on for these energies.", "search": "Potentials only proposed the structures. 5,589 trials, many with annealing, varied the grains' slide and the boundary's number of atoms, in repeats of up to 2 coincidence cells, at the crystal's own composition. Most ran on the learned potential NEP89, and the learned potential PET-MAD ranked the best. The first two searches, which were independent, ended on the same energy. r²SCAN relaxed 4 candidates, and this is the lowest that ended soundly, or the simplest within 0.003 J/m² plus 0.7% of it. The cut is the weakest that the potential found among 94 flat and wavy ones.", "lab_check": "Our energies of conducting compounds' boundaries have no lab check, as we found no usable measurement.", "our_tests": "These are of samples from all our crystals. Of 62 boundaries searched again, about three times as long and from other seeds, 4 fell by 3 to 5% in energy and no other by over 1%. In 30, grains 1.7 times as thick changed the energy by 1.3% on average (at most 6.5%), and the excess volume by 0.03 Å (10% of its mean). Relaxing 13 again, with no symmetry and the program's own tolerances and test for saddles, left 12 within 0.5%, while one grain of the other transformed. On six, VASP's r²SCAN was within 3% of our DFT code's in the work of separation, and in the energy within 4%, or 0.003 J/m² for a twin of 0.02.", "doubts": ["Its work of separation is an upper bound, as a larger repeat or a further search may find a weaker cut."], "geometry": {"relation": "The upper grain is the lower one turned by 180° about the boundary's normal.", "disorientation_deg": 28.1, "lower_grain's_directions": {"x": "[001]", "y": "[1-40]"}, "r²SCAN_lattice_constants_A": [4.087, 4.087, 4.087], "in_series": ["symmetric tilt about [001], at 28.1° (the tilt angle, which is 0° on (100))"]}, "boundary_energy_J_m2": {"r²SCAN": 0.889, "PBEsol": 0.907, "RPBE": 0.767}, "work_of_separation_J_m2": {"r²SCAN": 2.25, "PBEsol": 2.39, "RPBE": 1.87}, "agreement": "The methods agree on the sign of the boundary's energy, and span 16% of r²SCAN's value. The methods agree on the sign of the work of separation, and span 23% of r²SCAN's value.", "r²SCAN_form": {"about": "A bond joins unlike atoms within 3.61 Å, so any between like atoms go uncounted. An atom is disturbed if its nearest shells, of twelve or more atoms, lie, as a root mean square, over a tenth of the shortest bond from their places in either grain. A hole's radius is the distance from its middle to the nearest nucleus. Counts are for one boundary.", "excess_volume_A3_per_A2": 0.21, "repeat_in_coincidence_cells": 1, "repeat's_area_A2": 68.9, "the_boundary's_plane_is": "a glide plane", "disturbed_atoms_per_nm2": 32.0, "net_bonds_missing_per_nm2": 2.9, "bonds_cut_in_separation_per_nm2": 26.1, "shortest_distances_A": {"bicrystal": {"Al–Al": 2.55, "Al–Sc": 2.78, "Sc–Sc": 3.55}, "bulk": {"Al–Al": 2.89, "Al–Sc": 2.89, "Sc–Sc": 4.09}}, "roomiest_hole's_radius_A": {"bicrystal": 2.26, "bulk": 2.04}}, "r²SCAN_sites": {"about": "The 12 most disturbed of the boundary's unlike sites, and then the bulk's.", "columns": ["element", "height_over_the_boundary_A", "in_each_repeat", "bonds", "shortest_bond_A", "mean_bond_A", "voronoi_volume_A3"], "rows": [["Al", 1.17, 2, 4, 2.82, 2.98, 17.9], ["Al", 0.15, 2, 3, 2.78, 3.03, 15.2], ["Al", 0.01, 2, 4, 2.96, 2.98, 18.1], ["Sc", 0.3, 2, 12, 2.94, 3.11, 21.4], ["Al", 1.38, 2, 4, 2.86, 2.9, 16.7], ["Al", 1.62, 2, 3, 2.84, 2.99, 17.0], ["Sc", 2.53, 2, 10, 2.82, 2.88, 18.5], ["Al", 2.12, 2, 3, 2.81, 2.93, 16.8], ["Sc", 1.65, 2, 12, 2.78, 2.91, 17.7], ["Al", 2.05, 2, 5, 2.83, 3.0, 17.8], ["Al", 2.99, 2, 5, 2.89, 3.05, 17.7], ["Al", 2.52, 2, 4, 2.95, 3.01, 17.0], ["Sc", "bulk", null, 12, 2.89, 2.89, 17.1], ["Al", "bulk", null, 4, 2.89, 2.89, 17.1]]}, "r²SCAN_other_forms": [{"repeat_in_coincidence_cells": 2, "boundary_energy_J_m2": 0.92, "excess_volume_A3_per_A2": 0.24}, {"repeat_in_coincidence_cells": 1, "boundary_energy_J_m2": 0.964, "excess_volume_A3_per_A2": 0.21}], "r²SCAN_structure": {"about": "The relaxed bicrystal, in Cartesian Å. One boundary lies at z = 14.09, and the other at about 0.", "cell": [[4.087, 0.0, 0.0], [0.0, 16.85, 0.0], [0.0, 0.0, 28.174]], "atoms": ["Al 1.02 6.78 0.01", "Al 3.06 8.71 0.15", "Sc 3.06 4.62 0.30", "Al 3.06 11.22 1.17", "Al 1.02 2.81 1.38", "Al 1.02 9.26 1.62", "Sc 3.06 0.82 1.65", "Al 1.02 15.59 2.05", "Al 3.06 7.04 2.12", "Al 1.02 5.25 2.52", "Sc 3.06 13.69 2.53", "Al 1.02 11.70 2.99", "Al 3.06 3.29 3.09", "Sc 3.06 9.64 3.56", "Al 1.02 1.23 3.63", "Al 1.02 7.66 4.05", "Al 3.06 16.11 4.07", "Al 1.02 14.13 4.54", "Sc 3.06 5.71 4.59", "Al 3.06 12.15 5.02", "Al 1.02 3.73 5.05", "Al 1.02 10.17 5.53", "Sc 3.06 1.74 5.56", "Al 3.06 8.18 6.05", "Al 1.02 16.59 6.08", "Al 1.02 6.20 6.55", "Sc 3.06 14.61 6.56", "Al 1.02 12.64 7.04", "Al 3.06 4.21 7.04", "Sc 3.06 10.67 7.53", "Al 1.02 2.23 7.54", "Al 1.02 8.68 8.01", "Al 3.06 0.24 8.04", "Sc 3.06 6.68 8.52", "Al 1.02 15.10 8.55", "Al 1.02 4.70 9.04", "Al 3.06 13.12 9.06", "Sc 3.06 2.72 9.50", "Al 1.02 11.14 9.54", "Al 3.06 9.17 10.01", "Al 1.02 0.77 10.04", "Al 1.02 7.20 10.46", "Sc 3.06 15.64 10.53", "Al 3.06 5.13 11.00", "Al 1.02 13.57 11.09", "Sc 3.06 11.59 11.56", "Al 1.02 3.18 11.57", "Al 3.06 1.38 11.97", "Al 1.02 9.69 12.04", "Sc 3.06 7.60 12.43", "Al 1.02 16.02 12.47", "Al 1.02 5.62 12.70", "Al 3.06 14.05 12.92", "Sc 3.06 3.80 13.78", "Al 3.06 16.56 13.94", "Al 1.02 1.65 14.07", "Al 3.06 10.07 14.10", "Al 1.02 8.13 14.24", "Sc 1.02 12.23 14.39", "Al 1.02 5.63 15.26", "Al 3.06 14.04 15.47", "Al 3.06 7.59 15.71", "Sc 1.02 16.03 15.74", "Al 3.06 1.26 16.13", "Al 1.02 9.81 16.21", "Al 3.06 11.60 16.60", "Sc 1.02 3.16 16.62", "Al 3.06 5.15 17.08", "Al 1.02 13.56 17.18", "Sc 1.02 7.21 17.65", "Al 3.06 15.62 17.72", "Al 3.06 9.19 18.14", "Al 1.02 0.74 18.16", "Al 3.06 2.72 18.63", "Sc 1.02 11.14 18.68", "Al 1.02 4.70 19.11", "Al 3.06 13.12 19.14", "Al 3.06 6.68 19.62", "Sc 1.02 15.11 19.65", "Al 1.02 8.67 20.13", "Al 3.06 0.26 20.17", "Al 3.06 10.65 20.64", "Sc 1.02 2.24 20.65", "Al 3.06 4.21 21.13", "Al 1.02 12.64 21.13", "Sc 1.02 6.18 21.61", "Al 3.06 14.62 21.62", "Al 3.06 8.17 22.10", "Al 1.02 16.61 22.13", "Sc 1.02 10.16 22.61", "Al 3.06 1.75 22.64", "Al 3.06 12.15 23.12", "Al 1.02 3.73 23.15", "Sc 1.02 14.13 23.58", "Al 3.06 5.70 23.63", "Al 1.02 7.68 24.10", "Al 3.06 16.08 24.12", "Al 3.06 9.65 24.54", "Sc 1.02 1.21 24.61", "Al 1.02 11.72 25.08", "Al 3.06 3.28 25.18", "Sc 1.02 5.26 25.64", "Al 3.06 13.67 25.66", "Al 1.02 15.47 26.05", "Al 3.06 7.16 26.13", "Sc 1.02 9.25 26.52", "Al 3.06 0.83 26.55", "Al 3.06 11.23 26.79", "Al 1.02 2.80 27.01", "Sc 1.02 13.05 27.87", "Al 1.02 0.29 28.03", "Al 3.06 15.20 28.16"]}, "run_times": ["search for the boundary's low forms, on the learned potential NEP89 (in LAMMPS) and the learned potential PET-MAD, 4 runs: 1,186 to 1,658 s each on 16 vCPUs (AMD EPYC, Intel Xeon).", "r²SCAN relaxation of the bulk, in our DFT code (4 atoms): 14 s on 16 vCPUs (AMD EPYC).", "r²SCAN relaxation of one form of the boundary, with single points of it and of the perfect crystal, in our DFT code, 3 runs (112 atoms): 263 to 289 s each on 16 vCPUs (AMD EPYC).", "r²SCAN relaxation of one form of the boundary, with single points of it and of the perfect crystal, in our DFT code (224 atoms): 412 s on 32 vCPUs (AMD EPYC).", "r²SCAN single points of the bicrystal and the perfect crystal, in our DFT code, 3 runs (112 to 224 atoms): 289 to 1,319 s each on 32 vCPUs (AMD EPYC).", "search for the weakest cut, on the learned potential PET-MAD (112 atoms): 92 s on 16 vCPUs (AMD EPYC).", "r²SCAN relaxation and single point of the cleaved cell, in our DFT code (112 atoms): 387 s on 32 vCPUs (AMD EPYC).", "PBEsol relaxation of the bulk, in our DFT code (4 atoms): 10 s on 16 vCPUs (AMD EPYC).", "PBEsol single points of the bicrystal and the perfect crystal, in our DFT code (112 atoms): 230 s on 16 vCPUs (AMD EPYC).", "PBEsol single point of the cleaved cell, in our DFT code (112 atoms): 165 s on 32 vCPUs (Intel Xeon).", "RPBE relaxation of the bulk, in our DFT code (4 atoms): 14 s on 16 vCPUs (AMD EPYC).", "RPBE single points of the bicrystal and the perfect crystal, in our DFT code (112 atoms): 254 s on 16 vCPUs (AMD EPYC).", "RPBE single point of the cleaved cell, in our DFT code (112 atoms): 127 s on 32 vCPUs (AMD EPYC)."]}